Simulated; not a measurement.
{"subject": "Diffusion of H as an interstitial along the coincidence interface of Al3Sc(111) with N-terminated TiN(111)", "series": ["Interstitials diffusing along the coincidence interface of Al3Sc(111) with N-terminated TiN(111), in which the moving element changes", "Diffusion of H as an interstitial along interfaces of Al3Sc (L12), in which the liner or cap changes"], "method": "Plane-wave PAW r²SCAN, at a cutoff of 510 eV, with no spin–orbit coupling, zero-point energy, tunnelling or entropy. The periodic cell has 156 sites and one defect, 10.0 Å from its images. Its size is fixed, as are the atoms at its second interface, 13.0 Å away through the Al3Sc and 8.8 Å on the other side. The perfect crystal's cell has 108 sites, and meshes that are about as dense. A learned potential proposed the defect's forms and the hops between them, some of several atoms at once, from 4.5 Å into the Al3Sc, where heights are negative, to 1.0 Å beyond the interface. The guest wasn't tried on the sites of the TiN or inside that, where it may lie lower. An optimiser of ours then relaxed on r²SCAN's forces the forms that might be lowest, and the forms and saddles of the lowest routes, aiming at 0.03 eV/Å, on 4 k-points and with a Gaussian smearing of 0.25 eV. Those runs had no spin. Hops in which atoms pass from site to site in a ring round the cell, or that take an antisite about half its width from the rest of the defect, were left out. Each relaxed hop was traced from end to end, in steps that move no atom by more than about 0.7 Å, so a short one may have no points but its ends and its top. No frequencies were calculated. Each energy is a single point on 27 k-points, with a search for lower electronic states, extrapolated from a smearing of 0.15 eV. There the program solves a few k-points and interpolates to the rest, and the search's trials take a coarser mesh. The other methods are such single points on r²SCAN's deciding structures, on 27 k-points, scaled to their own volume of Al3Sc: PBEsol (480 eV, lengths × 0.9961) and RPBE (480 eV, lengths × 1.0128). Lengths, charges and moments are r²SCAN's. A route is a chain of hops that carries H on without end, at least partly along the named direction, and its migration barrier is its highest point over that defect's lowest form. Each migration barrier counts from the lowest state in its own cell, so where the interface binds the mover it can have a higher one than the crystal and still carry more.", "known_errors": "In random cases without a gap, a second search, twice as hard and on another potential, changed the easiest direction's value by 0.03 eV on average (2% of the mean value), and by over 0.1 eV in 4 of 32, and the other direction's by 0.02 eV on average (1% of the mean value), and by over 0.1 eV in 3 of 32. In tests, mostly of metals' grain boundaries, a new search in a cell of about twice the area changed the easiest direction's value by 0.15 eV on average (8% of the mean value), and by over 0.1 eV in 7 of 12, and the other direction's by 0.13 eV on average (6% of the mean value), and by over 0.1 eV in 3 of 11. One ordered boundary or interface at 0 K isn't a real one, which is more disordered and has many routes.", "lab_check": "This sort missed its lab check, of activation energies along wires' interfaces. Differences between liners or caps were off by 0.39 eV, or 128% of their measured size. Real liners and caps are often amorphous, and ours are crystals.", "clean_interface": {"method": "r²SCAN", "surface_cells_of_wire_and_partner": [1, 4], "angle_between_their_shortest_lattice_vectors_deg": 0.0, "wire_strain_percent": 0, "partner_principal_strains_percent": [-3.4, -3.4], "wire_thickness_A": 13.0, "partner_thickness_A": 8.8, "wire_atoms_in_a_full_layer": 12, "wire_atoms_added_at_the_interface": 0, "wires_outer_layers": [{"atoms": 12, "spacing_from_the_partners_first_layer_A": 1.15}], "pairs_across_the_interface": {"Al-N": {"shortest_A": 1.98, "within_2.3_A": {"pairs_per_nm2": 31.1, "mean_A": 1.98}}, "Al-Ti": {"shortest_A": 2.95, "within_3.37_A": {"pairs_per_nm2": 31.1, "mean_A": 2.96}}, "Sc-N": {"shortest_A": 2.16, "within_2.89_A": {"pairs_per_nm2": 10.4, "mean_A": 2.16}}, "Sc-Ti": {"shortest_A": 3.1, "within_3.96_A": {"pairs_per_nm2": 10.4, "mean_A": 3.1}}}, "work_of_separation_J_m2": 4.72, "work_of_parting_one_layer_within_the_wire_J_m2": 2.67, "found_by": "learned potentials' searches over translations and the number of the wire's formula units, with the lowest forms relaxed in r²SCAN. The orientation and termination were chosen, and the interface was kept sharp."}, "in_the_perfect_crystal": [{"defect": "H as an interstitial", "searched": {"PET-MAD": {"starts": 29, "forms": 3, "paths": 35}, "r²SCAN": {"forms": 2, "paths": 2, "further_tops_looked_at": 2}}, "forms": [{"form": "A", "H": {"neighbours_A": {"Al": [1.8, 1.81], "Sc": [2.07, 2.08]}, "next_atom_beyond_those_A": 2.59, "Voronoi_volume_A3": 9.4, "Bader_charge_e": -1.1}, "over_the_lowest_form_eV": {"r²SCAN": 0.0}}, {"form": "B", "H": {"neighbours_A": {"Al": [1.83, 1.84, 1.84], "Sc": [1.92]}, "next_atom_beyond_those_A": 3.21, "Voronoi_volume_A3": 10.1, "Bader_charge_e": -1.16}, "over_the_lowest_form_eV": {"r²SCAN": 0.0}}], "main_hops": [{"hop": 1, "between_forms": ["A", "A"], "atoms_that_move_A": [["H", 0.9]], "H_at_the_top": {"neighbours_A": {"Al": [1.84, 2.13, 2.14, 2.41], "Sc": [2.03, 2.04]}, "next_atom_beyond_those_A": 3.38, "Voronoi_volume_A3": 9.1, "Bader_charge_e": -1.15}, "top_over_its_two_ends_eV": {"r²SCAN": [0.03, 0.03]}, "top_over_the_lowest_form_eV": {"r²SCAN": 0.03}}, {"hop": 2, "between_forms": ["B", "A"], "atoms_that_move_A": [["H", 1.32]], "H_at_the_top": {"neighbours_A": {"Al": [1.73, 1.73], "Sc": [1.94]}, "next_atom_beyond_those_A": 2.43, "Voronoi_volume_A3": 10.1, "Bader_charge_e": -1.05}, "top_over_its_two_ends_eV": {"r²SCAN": [0.15, 0.16]}, "top_over_the_lowest_form_eV": {"r²SCAN": 0.16}}], "lowest_route_in_any_direction": {"hops_in_a_repeat": 5, "repeat_A": 4.09, "highest_hop": 2, "migration_barrier_eV": {"r²SCAN": 0.16, "PBEsol": 0.2, "RPBE": 0.14}}}], "at_the_interface": [{"defect": "H as an interstitial", "searched": {"PET-MAD": {"starts": 122, "forms": 27, "paths": 313}, "r²SCAN": {"forms": 4, "paths": 4, "further_tops_looked_at": 11}}, "forms": [{"form": "A", "H": {"height_A": -1.22, "neighbours_A": {"Al": [1.83, 1.83, 1.83], "Sc": [1.84]}, "next_atom_beyond_those_A": 2.42, "Voronoi_volume_A3": 9.3}, "over_the_lowest_form_eV": {"r²SCAN": 0.0}}, {"form": "B", "H": {"height_A": -1.33, "neighbours_A": {"Al": [1.83, 1.83, 1.83], "Sc": [1.92]}, "next_atom_beyond_those_A": 2.38, "Voronoi_volume_A3": 9.6}, "over_the_lowest_form_eV": {"r²SCAN": 0.35}}, {"form": "C", "H": {"height_A": -2.15, "neighbours_A": {"Al": [1.89, 1.89], "Sc": [2.0, 2.04]}, "next_atom_beyond_those_A": 2.42, "Voronoi_volume_A3": 9.1}, "over_the_lowest_form_eV": {"r²SCAN": 0.71}}], "main_hops": [{"hop": 1, "between_forms": ["B", "C"], "atoms_that_move_A": [["H", 1.88]], "H_at_the_top": {"height_A": -2.09, "neighbours_A": {"Al": [1.9, 1.96], "Sc": [2.0, 2.04]}, "next_atom_beyond_those_A": 2.33, "Voronoi_volume_A3": 9.1}, "top_over_its_two_ends_eV": {"r²SCAN": [0.36, 0.0]}, "top_over_the_lowest_form_eV": {"r²SCAN": 0.71}}, {"hop": 2, "between_forms": ["A", "C"], "atoms_that_move_A": [["H", 2.08]], "H_at_the_top": {"height_A": -1.61, "neighbours_A": {"Al": [1.88, 1.88, 2.4, 2.4], "Sc": [1.89, 2.22], "N": [2.26]}, "next_atom_beyond_those_A": 3.13, "Voronoi_volume_A3": 8.9}, "top_over_its_two_ends_eV": {"r²SCAN": [0.76, 0.04]}, "top_over_the_lowest_form_eV": {"r²SCAN": 0.76}}], "lowest_route_along_[10-1]": {"hops_in_a_repeat": 4, "repeat_A": {"[10-1]": 2.89, "[-12-1]": 5.0}, "highest_hop": 2, "migration_barrier_eV": {"r²SCAN": 0.76, "PBEsol": 0.63, "RPBE": 0.67}}, "lowest_route_along_[-12-1]": {"hops_in_a_repeat": 4, "repeat_A": {"[10-1]": 2.89, "[-12-1]": 5.0}, "highest_hop": 2, "migration_barrier_eV": {"r²SCAN": 0.76, "PBEsol": 0.63, "RPBE": 0.67}}}], "result": {"in the perfect crystal": {"migration_barrier_eV": {"r²SCAN": 0.16, "PBEsol": 0.2, "RPBE": 0.14}}, "along [10-1]": {"migration_barrier_eV": {"r²SCAN": 0.76, "PBEsol": 0.63, "RPBE": 0.67}}, "along [-12-1]": {"migration_barrier_eV": {"r²SCAN": 0.76, "PBEsol": 0.63, "RPBE": 0.67}}, "segregation_energy_eV_negative_if_bound": {"r²SCAN": -0.9, "PBEsol": -0.77, "RPBE": -0.78}, "easiest_top_over_the_lowest_state_in_the_perfect_crystal_eV": {"r²SCAN": -0.14, "PBEsol": -0.14, "RPBE": -0.11}, "easiest_direction_less_the_perfect_crystal_eV": {"r²SCAN": 0.6, "PBEsol": 0.43, "RPBE": 0.53}, "agreement": "The methods agree on the sign. In r²SCAN, PBEsol and RPBE the migration barrier is higher along the interface. They span 0.17 eV, or 28% of the largest.", "with_the_segregation_energy_counted": {"about": "That difference plus the segregation energy is the change in the activation energy of the flux that this defect carries, while it's dilute and in equilibrium with the perfect crystal. A strongly bound one soon fills its sites, and then gains less. Another defect may carry more.", "easiest_direction_less_the_perfect_crystal_eV": {"r²SCAN": -0.3, "PBEsol": -0.34, "RPBE": -0.25}, "agreement": "The methods agree on the sign. In r²SCAN, PBEsol and RPBE that flux has a lower activation energy along the interface. They span 0.09 eV, or 26% of the largest."}, "log10_rates": {"about": "The common logarithm of (kT/h) exp(−E/kT), per second, with that migration barrier as E. The prefactor is assumed, and entropies and correlation are left out, so it may be off by a few powers of ten. It's for a defect that is already there.", "at_100_C": {"easiest direction": {"r²SCAN": 2.6, "PBEsol": 4.4, "RPBE": 3.8, "spread": 1.8}, "perfect crystal": {"r²SCAN": 10.7, "PBEsol": 10.2, "RPBE": 11.0, "spread": 0.8}}, "at_400_C": {"easiest direction": {"r²SCAN": 7.5, "PBEsol": 8.4, "RPBE": 8.1, "spread": 0.9}, "perfect crystal": {"r²SCAN": 11.9, "PBEsol": 11.6, "RPBE": 12.1, "spread": 0.5}}}}, "structures": {"of": "H as an interstitial, at the interface, relaxed in r²SCAN", "cell_A": [[8.6688, 5.0049, 0.0], [-8.6688, 5.0049, 0.0], [2.8896, -1.6683, 21.8474]], "interface_at_z_A": 10.92, "symbols": "Sc Al Al Al Ti Ti Ti Ti N N N N Sc Al Al Al Ti Ti Ti Ti N N N N Sc Al Al Al Ti Ti Ti Ti N N N N Sc Al Al Al Sc Al Al Al Sc Al Al Al Sc Al Al Al Al Al Al Sc N N N N Ti Ti Ti Ti N N N N Ti Ti Ti Ti N N N N Sc Al Al Al Sc Al Al Al Sc Al Al Al Sc Al Al Al Al Al Al Sc N N N N Ti Ti Ti Ti N N N N Ti Ti Ti Ti N N N N Sc Al Al Al Sc Al Al Al Sc Al Al Al Sc Al Al Al Al Al Al Sc N N N N Ti Ti Ti Ti N N N N Ti Ti Ti Ti N N N N H", "lowest_form_A": [[4.33, 0.84, 20.41], [-0.05, 3.37, 20.22], [1.44, 0.79, 20.22], [2.93, 3.37, 20.22], [7.22, -0.83, 17.76], [2.89, 1.67, 17.79], [4.33, -0.82, 17.79], [5.76, 1.67, 17.79], [5.8, -0.01, 19.09], [1.44, 2.51, 19.23], [2.85, -0.01, 19.09], [4.33, 2.54, 19.09], [1.44, 5.84, 20.41], [-2.94, 8.37, 20.22], [-1.45, 5.79, 20.22], [0.04, 8.37, 20.22], [4.33, 4.18, 17.76], [0.0, 6.68, 17.79], [1.44, 4.18, 17.79], [2.88, 6.68, 17.79], [2.91, 4.99, 19.09], [-1.45, 7.51, 19.23], [-0.04, 4.99, 19.09], [1.44, 7.55, 19.09], [7.22, 5.84, 20.41], [2.84, 8.37, 20.22], [4.33, 5.79, 20.22], [5.82, 8.37, 20.22], [10.11, 4.18, 17.76], [5.78, 6.68, 17.79], [7.22, 4.18, 17.79], [8.65, 6.68, 17.79], [8.69, 4.99, 19.09], [4.33, 7.51, 19.23], [5.74, 4.99, 19.09], [7.22, 7.55, 19.09], [4.33, 0.84, 0.82], [-0.02, 3.35, 0.84], [1.44, 0.83, 0.84], [2.89, 3.35, 0.84], [-1.45, 4.18, 3.19], [2.88, 1.68, 3.2], [1.44, 4.18, 3.21], [-0.01, 1.67, 3.21], [1.44, 2.51, 5.59], [5.78, 0.0, 5.54], [4.33, 2.52, 5.54], [2.88, 0.0, 5.54], [4.33, 0.84, 7.86], [0.0, 3.34, 7.94], [1.44, 0.85, 7.94], [2.88, 3.34, 7.94], [2.87, 1.69, 10.41], [4.33, -0.84, 10.41], [5.79, 1.69, 10.41], [-1.44, 4.17, 10.21], [2.92, 0.03, 11.49], [4.33, 2.47, 11.49], [5.74, 0.03, 11.49], [1.42, 2.52, 11.42], [4.33, 0.84, 12.84], [-0.01, 3.35, 12.84], [1.44, 0.83, 12.83], [2.9, 3.35, 12.83], [2.88, 1.68, 14.06], [7.22, -0.83, 14.05], [5.78, 1.68, 14.06], [4.33, -0.83, 14.06], [4.33, 2.51, 15.31], [2.89, 0.01, 15.31], [1.44, 2.51, 15.31], [5.77, 0.01, 15.31], [2.88, 3.34, 16.55], [1.44, 0.85, 16.55], [0.0, 3.34, 16.56], [4.33, 0.84, 16.57], [1.44, 5.85, 0.82], [-2.9, 8.36, 0.84], [-1.45, 5.84, 0.84], [0.0, 8.35, 0.84], [-4.34, 9.18, 3.19], [0.0, 6.68, 3.21], [-1.45, 9.19, 3.21], [-2.9, 6.68, 3.2], [-1.45, 7.51, 5.59], [2.88, 5.02, 5.56], [1.44, 7.51, 5.56], [0.0, 5.01, 5.56], [1.44, 5.85, 7.95], [-2.89, 8.34, 7.94], [-1.46, 5.86, 7.94], [-0.02, 8.34, 7.94], [0.04, 6.65, 10.4], [1.44, 4.24, 10.4], [2.84, 6.65, 10.4], [-4.34, 9.2, 10.21], [0.03, 5.03, 11.54], [1.44, 7.48, 11.54], [2.85, 5.03, 11.54], [-1.44, 7.53, 11.41], [1.44, 5.85, 12.87], [-2.91, 8.35, 12.83], [-1.45, 5.84, 12.83], [-0.0, 8.35, 12.83], [-0.01, 6.68, 14.07], [4.33, 4.18, 14.05], [2.89, 6.68, 14.07], [1.44, 4.17, 14.07], [1.44, 7.52, 15.31], [-0.01, 5.01, 15.31], [-1.45, 7.51, 15.31], [2.88, 5.01, 15.31], [-0.01, 8.34, 16.55], [-1.45, 5.85, 16.55], [-2.89, 8.34, 16.55], [1.44, 5.84, 16.57], [7.22, 5.85, 0.82], [2.87, 8.35, 0.84], [4.33, 5.84, 0.84], [5.78, 8.35, 0.84], [1.44, 9.18, 3.19], [5.78, 6.68, 3.21], [4.33, 9.18, 3.2], [2.88, 6.68, 3.21], [4.33, 7.52, 5.59], [8.65, 5.01, 5.56], [7.22, 7.51, 5.56], [5.78, 5.02, 5.56], [7.22, 5.85, 7.95], [2.9, 8.35, 7.95], [4.33, 5.86, 7.94], [5.76, 8.35, 7.94], [5.82, 6.65, 10.4], [7.22, 4.24, 10.4], [8.61, 6.66, 10.4], [1.43, 9.18, 10.21], [5.81, 5.03, 11.54], [7.22, 7.48, 11.54], [8.63, 5.03, 11.54], [4.33, 7.5, 11.42], [7.22, 5.85, 12.87], [2.87, 8.36, 12.83], [4.33, 5.84, 12.84], [5.78, 8.36, 12.83], [5.77, 6.68, 14.07], [10.11, 4.18, 14.05], [8.67, 6.68, 14.07], [7.22, 4.17, 14.07], [7.22, 7.52, 15.31], [5.77, 5.01, 15.31], [4.33, 7.51, 15.31], [8.66, 5.01, 15.31], [5.77, 8.35, 16.55], [4.33, 5.85, 16.56], [2.89, 8.35, 16.55], [7.22, 5.85, 16.57], [4.33, 0.84, 9.7]], "top_of_the_easiest_route_A": [[4.33, 0.84, 20.41], [-0.05, 3.37, 20.22], [1.44, 0.79, 20.22], [2.93, 3.37, 20.22], [7.22, -0.83, 17.76], [2.89, 1.67, 17.79], [4.33, -0.82, 17.79], [5.76, 1.67, 17.79], [5.8, -0.01, 19.09], [1.44, 2.51, 19.23], [2.85, -0.01, 19.09], [4.33, 2.54, 19.09], [1.44, 5.84, 20.41], [-2.94, 8.37, 20.22], [-1.45, 5.79, 20.22], [0.04, 8.37, 20.22], [4.33, 4.18, 17.76], [0.0, 6.68, 17.79], [1.44, 4.18, 17.79], [2.88, 6.68, 17.79], [2.91, 4.99, 19.09], [-1.45, 7.51, 19.23], [-0.04, 4.99, 19.09], [1.44, 7.55, 19.09], [7.22, 5.84, 20.41], [2.84, 8.37, 20.22], [4.33, 5.79, 20.22], [5.82, 8.37, 20.22], [10.11, 4.18, 17.76], [5.78, 6.68, 17.79], [7.22, 4.18, 17.79], [8.65, 6.68, 17.79], [8.69, 4.99, 19.09], [4.33, 7.51, 19.23], [5.74, 4.99, 19.09], [7.22, 7.55, 19.09], [4.33, 0.84, 0.82], [-0.02, 3.35, 0.83], [1.44, 0.83, 0.84], [2.89, 3.35, 0.84], [-1.45, 4.18, 3.18], [2.89, 1.68, 3.2], [1.44, 4.19, 3.2], [-0.01, 1.68, 3.2], [1.44, 2.52, 5.57], [5.77, 0.01, 5.55], [4.33, 2.51, 5.56], [2.88, 0.01, 5.55], [4.33, 0.85, 7.92], [-0.0, 3.36, 7.93], [1.44, 0.87, 7.94], [2.84, 3.37, 7.9], [2.89, 1.66, 10.43], [4.33, -0.82, 10.4], [5.77, 1.66, 10.43], [-1.46, 4.19, 10.2], [2.92, 0.03, 11.52], [4.33, 2.47, 11.54], [5.73, 0.03, 11.52], [1.43, 2.52, 11.41], [4.33, 0.83, 12.86], [-0.02, 3.35, 12.83], [1.44, 0.83, 12.83], [2.89, 3.35, 12.84], [2.88, 1.68, 14.07], [7.22, -0.83, 14.05], [5.78, 1.68, 14.07], [4.33, -0.84, 14.07], [4.33, 2.51, 15.31], [2.88, 0.01, 15.31], [1.44, 2.51, 15.31], [5.77, 0.01, 15.31], [2.88, 3.34, 16.56], [1.44, 0.85, 16.55], [-0.0, 3.34, 16.56], [4.33, 0.84, 16.57], [1.44, 5.85, 0.82], [-2.91, 8.36, 0.83], [-1.45, 5.84, 0.84], [0.0, 8.36, 0.84], [-4.34, 9.19, 3.19], [-0.0, 6.68, 3.2], [-1.45, 9.19, 3.2], [-2.9, 6.68, 3.2], [-1.45, 7.52, 5.57], [2.88, 5.03, 5.55], [1.44, 7.52, 5.55], [-0.0, 5.03, 5.56], [1.43, 5.86, 7.94], [-2.86, 8.37, 7.9], [-1.46, 5.88, 7.94], [-0.01, 8.36, 7.93], [0.04, 6.66, 10.4], [1.44, 4.23, 10.39], [2.84, 6.65, 10.39], [-4.34, 9.17, 10.19], [0.02, 5.03, 11.53], [1.44, 7.48, 11.53], [2.85, 5.03, 11.53], [-1.44, 7.52, 11.41], [1.44, 5.85, 12.86], [-2.9, 8.36, 12.84], [-1.45, 5.84, 12.83], [0.0, 8.35, 12.83], [-0.01, 6.68, 14.07], [4.33, 4.18, 14.05], [2.89, 6.68, 14.06], [1.44, 4.17, 14.07], [1.44, 7.51, 15.31], [-0.01, 5.01, 15.31], [-1.45, 7.51, 15.31], [2.88, 5.01, 15.31], [-0.01, 8.34, 16.56], [-1.45, 5.85, 16.55], [-2.89, 8.34, 16.56], [1.44, 5.84, 16.57], [7.22, 5.85, 0.82], [2.87, 8.36, 0.84], [4.33, 5.84, 0.84], [5.78, 8.36, 0.84], [1.44, 9.18, 3.18], [5.78, 6.68, 3.2], [4.33, 9.19, 3.2], [2.88, 6.68, 3.2], [4.33, 7.52, 5.58], [8.66, 5.03, 5.55], [7.22, 7.52, 5.55], [5.78, 5.02, 5.56], [7.22, 5.86, 7.94], [2.89, 8.35, 7.93], [4.33, 5.86, 7.94], [5.76, 8.35, 7.93], [5.82, 6.65, 10.39], [7.21, 4.23, 10.39], [8.61, 6.66, 10.4], [1.44, 9.19, 10.2], [5.8, 5.03, 11.53], [7.21, 7.48, 11.53], [8.63, 5.03, 11.53], [4.33, 7.51, 11.39], [7.22, 5.85, 12.86], [2.87, 8.35, 12.83], [4.33, 5.83, 12.83], [5.78, 8.35, 12.83], [5.77, 6.68, 14.06], [10.11, 4.18, 14.05], [8.67, 6.68, 14.07], [7.22, 4.17, 14.07], [7.22, 7.51, 15.31], [5.77, 5.01, 15.31], [4.33, 7.51, 15.31], [8.66, 5.01, 15.31], [5.77, 8.34, 16.56], [4.33, 5.85, 16.56], [2.89, 8.34, 16.56], [7.22, 5.84, 16.57], [4.33, 2.12, 9.31]]}, "run_times": ["search for forms and paths on the learned potential PET-MAD (157 atoms): 2,787 s on 16 vCPUs (Intel Xeon).", "r²SCAN relaxations of forms, paths and saddles in the DFT code, 9 runs (157 atoms): 12 to 72 s each on one H100.", "force constants on the learned potential PET-MAD, from which DFT's optimiser starts, 6 runs (157 atoms): 51 to 99 s each on 8 vCPUs (AMD EPYC, Intel Xeon).", "search for forms and paths on the learned potential PET-MAD, 11 runs (109 to 157 atoms): 3 to 908 s each on 8 vCPUs (AMD EPYC, Intel Xeon).", "r²SCAN single point, with a search for lower electronic states, in the DFT code, 5 runs (157 atoms): 34 to 48 s each on one H100.", "PBEsol stresses of the perfect crystal, for its lattice, in the DFT code (4 atoms): 5 s on 16 vCPUs (AMD EPYC).", "PBEsol single point, with a search for lower electronic states, in the DFT code, 3 runs (157 atoms): 21 to 22 s each on one H100.", "RPBE stresses of the perfect crystal, for its lattice, in the DFT code (4 atoms): 5 s on 16 vCPUs (AMD EPYC).", "RPBE single point, with a search for lower electronic states, in the DFT code, 3 runs (157 atoms): 21 to 22 s each on one H100.", "r²SCAN single point, with a search for lower electronic states, in the DFT code (156 atoms): 31 s on one H200.", "PBEsol single point, with a search for lower electronic states, in the DFT code (156 atoms): 17 s on one H200.", "RPBE single point, with a search for lower electronic states, in the DFT code (156 atoms): 18 s on one H200.", "r²SCAN relaxations of forms, paths and saddles in the DFT code, 4 runs (109 atoms): 216 to 497 s each on 8 vCPUs (AMD EPYC, Intel Xeon).", "r²SCAN single point, with a search for lower electronic states, in the DFT code, 5 runs (108 to 109 atoms): 245 to 808 s each on 8 vCPUs (AMD EPYC, Intel Xeon).", "PBEsol single point, with a search for lower electronic states, in the DFT code, 4 runs (108 to 109 atoms): 77 to 115 s each on 8 vCPUs (AMD EPYC).", "RPBE single point, with a search for lower electronic states, in the DFT code, 4 runs (108 to 109 atoms): 118 to 518 s each on 8 vCPUs (AMD EPYC, Intel Xeon)."]}